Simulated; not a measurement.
{"series": "Thermal ALD from MoO2Cl2 and (CH3)3CNH2", "what_changes": "the film or its face", "about": "These values are gathered from the members' own records, and the series may have further members that aren't given here. A pair of members is compared in the methods that have both. The methods disagree on it if two put it in opposite orders, each by more than any stated margin, and it's otherwise too close to tell if one is within that margin. Signs are counted likewise. A percentage is null where the mean size is within the margin. Agreement between methods doesn't show that they're right.", "quantities": [{"quantity": "the width of the film's window of self-limited growth up to 400 °C, in K (25 for each temperature in it)", "methods_and_checks": ["Our own mean-field simulations of thermal ALD on one face of the film, every 25 °C from 50 to 650 °C, with rate constants from plane-wave DFT: rev-vdW-DF2's structures and vibrations, and each functional's single points. Doses are 10 Pa of the precursor for 2 s and 100 Pa of each co-reactant for 10 s. optB88-vdW is close kin to rev-vdW-DF2, and RPBE has no dispersion, which can give a molecule a false barrier to landing. The model has only the film's own surface and buries free carbon only where a quantity says so, so it can miss the decomposition that ends a real window. It assumes that by-products never return, so that an uphill cycle can run, that a dose of Si or B limits itself, and that just one layer of a compound film can react in a cycle, and mixes freely. It also assumes that H and a co-reactant's own species don't crowd the precursor's, though in DFT's layers they do. Many windows rest on that, so a note gives rev-vdW-DF2's value with shared crowding where it differs. Each cycle has its own list of steps, whose choice can change a carbon-bearing precursor's growth hundreds of times, and decide whether there is any. A full layer can jam, since a step's products need their whole size in it, which can give a false lack of growth. Growth can be very sensitive to those sizes: making one residue 7% smaller cut one cycle's a hundredfold, and giving fragments that differ only in H their own sizes, in place of one, moved some onsets by over 200 K, in several functionals alike. Growth counts as the film's where it's near its composition, the precursor doesn't go on depositing with its residues, and no one foreign solid stays favoured, with over one atom a nm² of its foreign elements on the face, through all the doses (in unlimited growth, the precursor's) of the last cycle, or of most of the last ones where they swing. One usually is after some dose, so a real film may be impure. Growth doesn't count as self-limited where a longer dose of the precursor, or of a co-reactant with Al or Zn, was found to raise the deposit steeply, to several layers. All four functionals put every checked deposition from a halide, a carbonyl or RuO4 too far uphill, by about half of its enthalpy's mean size, so a lack of growth, or etching, may be false even where they agree. This model missed our pass mark against published processes (70% of each outcome right, and temperatures within 50 K, better than guessing their median and 75% in order). So did an earlier version, whose cases guided its changes. It ran at its own doses, on flat faces, and is fitted to no case, but wasn't built blind to any. Growth counted, self-limited or not, at any temperature that the paper tried, unless one foreign solid stayed favoured. The figures are rev-vdW-DF2's. Its new cases are too few for a pass. Of 6 processes that grew the metal, it grew it in 3, but all of those are just old cases with one more dose. In 6 that grew an oxide or a nitride, it grew no metal, but nothing else either. For 7 precursors, its temperatures of decomposition were a mean 219 K from the published ones (42% of the absolute temperature; +162 K with its sign), or 120 K (23%; +40 K) if their carbon can become graphite, against 85 K for guessing their median. Many of the published ones are only upper bounds, and one is disputed. On the old cases, which are no test of the changes, it grew the metal in 19 of the 24 that did (RPBE in 4, and rev-vdW-DF2 in 2 if every adsorbate crowds every other), and wrongly in 3 of the 11 that didn't. It was off by 78 K (16%; +58 K) in 18 lowest reported temperatures of growth, against 47 K for guessing, and by 267 K (50%; +255 K) in 8 of decomposition, or 126 K (24%; +37 K) with graphite, against 86 K. Temperatures outside 50 to 650 °C count as those ends, and without graphite 9 of the 15 precursors didn't decompose below 650 °C. Most of the processes that grew the metal burn the ligands of Ru, Rh or Ir, and none confirms the model's growth from a chloride, or of a silicide or an aluminide. The model also missed our pass mark on published processes for Co, Cu, Ni, Pt, W and four nitrides, with no silicide or aluminide among them. They were listed beforehand, but the model was then changed after runs on closely related cycles, and a few weren't calculated. In rev-vdW-DF2 it grew the metal in 13 of 15 that did (7 if every adsorbate crowds every other, and 4 in RPBE), though two of those were only a Cu precursor's own decomposition. The count stayed at 13 until more of nitrogen's steps were added, which made it 14, but that came after these results had been seen, so the gain is no test. It grew the metal in just 2 of 12 more that had been set aside as poorer tests. It grew a conducting nitride in 2 of 10 that did, and only from 450 °C. Of 28 that gave an oxide, another nitride or nothing, it wrongly grew the conductor in 11 (4 with that crowding), and nothing in 14. With O₂ or O₃ as the only co-reactant, all 12 processes of Co, Cu, Ni and W really gave oxides, but it gave the metal in 7. It was off by a mean 122 K (23% of the absolute temperature; +89 K with its sign) in 11 lowest reported temperatures of growth, most of all on the nitrides, against 79 K for guessing their median. In 11 temperatures of decomposition, many only bounds and none on Cu or Ni, it was off by 264 K (51%; +264 K), or 135 K (26%; +84 K) with graphite, against 66 K. Those figures count as 650 °C the 2 that didn't grow below that, and the 7 that didn't decompose (1 with graphite)."], "members": [{"member": "Mo(110)", "note": "Near or below the simulated amounts of O*, DFT's layers rebuild the face or react, so their saturation is unsure, and a real face may go on reacting.", "rev-vdW-DF2": 0.0, "r²SCAN+rVV10": 0.0, "optB88-vdW": 0.0, "RPBE": 0.0}, {"member": "β-Mo₂N(001)", "note": "On a nitride the model has only some of the states through which a real cycle may run, and the metal has to lose its halogens and organic ligands before it joins the film. That can decide the outcome, so a lack of growth may be false. In rev-vdW-DF2 a deposit of another composition grows at 525 to 575 °C, which doesn't count as the film. At 525 °C the solids gain 0.97 N for each Mo. MoO2Cl or MoOCl2 leaves as fast as its vapour pressure in the model allows at 450 °C in rev-vdW-DF2; 350 and 500 to 525 °C in r²SCAN+rVV10; 350 and 475 to 525 °C in optB88-vdW. That rate is an upper bound, and the pressure can be several powers of ten off, so any etching, onset or end of growth there is unsure.", "rev-vdW-DF2": 0.0, "r²SCAN+rVV10": 0.0, "optB88-vdW": 0.0, "RPBE": 0.0}], "agreement": {"margin": 25.0, "all methods but RPBE": {"on_each_member's_sign": {"agree": 0, "disagree": 0, "too_close_to_tell": 2}, "on_each_pair's_order": {"agree": 0, "disagree": 0, "too_close_to_tell": 1}}, "all methods": {"on_each_member's_sign": {"agree": 0, "disagree": 0, "too_close_to_tell": 2}, "on_each_pair's_order": {"agree": 0, "disagree": 0, "too_close_to_tell": 1}}, "r²SCAN+rVV10 against rev-vdW-DF2": {"on_each_member's_sign": {"agree": 0, "disagree": 0, "too_close_to_tell": 2}, "on_each_pair's_order": {"agree": 0, "disagree": 0, "too_close_to_tell": 1}, "mean_difference": 0.0, "mean_absolute_difference_as_percent_of_the_mean_size": null, "mean_absolute_difference_in_changes_between_members_as_percent_of_their_mean_size": null}, "optB88-vdW against rev-vdW-DF2": {"on_each_member's_sign": {"agree": 0, "disagree": 0, "too_close_to_tell": 2}, "on_each_pair's_order": {"agree": 0, "disagree": 0, "too_close_to_tell": 1}, "mean_difference": 0.0, "mean_absolute_difference_as_percent_of_the_mean_size": null, "mean_absolute_difference_in_changes_between_members_as_percent_of_their_mean_size": null}, "RPBE against rev-vdW-DF2": {"on_each_member's_sign": {"agree": 0, "disagree": 0, "too_close_to_tell": 2}, "on_each_pair's_order": {"agree": 0, "disagree": 0, "too_close_to_tell": 1}, "mean_difference": 0.0, "mean_absolute_difference_as_percent_of_the_mean_size": null, "mean_absolute_difference_in_changes_between_members_as_percent_of_their_mean_size": null}}}]}